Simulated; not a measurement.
{"formula": "Hf5Ru6Sb", "space_group": "Immm", "property": "orbital make-up of the electronic states", "method": {"name": "r²SCAN, with Löwdin's projections of the states", "program": "our DFT code", "known_error": "In our tests on 61 crystals, our DFT code and VASP agreed within 0.05 eV on a centre and 1 point on a share nine times in ten, but another choice of orbitals often changes a share by 10 to 60% of itself, and typically moves a centre by 0.1 eV, or by 0.3 for an early metal's d and 0.7 for a metal's p."}, "notes": ["Our DFT code projects the states on free atoms' orbitals, made orthogonal by Löwdin's method, and our own script averages over energy, so counts and shares are approximate.", "A shell's centre is the mean energy of the middle 80% of its filled states, over all its element's atoms, and its marks are the means around their 10% and 90% points. Its count includes its share of the bonds, so a formally empty shell has one too.", "Energies are from the Fermi level, and states are counted down to −12 eV, or −17 for Hf 5d, Sb 5s and Sb 5p. A shell may have gaps between its marks, so its centre is a mean and needn't be a level. Weight in a distant band can pull a mark far out, and the centre too.", "Densities of states are of both spins, and are converged to about 5%, except beside narrow peaks and in dips. Those at the Fermi level are averaged over about 0.1 eV, so beside a steep edge they take in its tail.", "The rest of the states lies in shells that aren't named, such as most elements' outer s, or in no orbital, as between the atoms. Most metals' empty p shells aren't projected on, so their neighbours' counts and shares take in part of that weight.", "These states are calculated without spin–orbit coupling, which would split Hf 5d and Sb 5p."], "values": {"filled_shells": {"Hf 5d": {"electrons_per_atom": 2.8, "centre_eV": -3.54, "lower_mark_eV": -5.5, "upper_mark_eV": -1.6}, "Ru 4d": {"electrons_per_atom": 7.4, "centre_eV": -3.26, "lower_mark_eV": -5.0, "upper_mark_eV": -1.9}, "Sb 5s": {"electrons_per_atom": 1.4, "centre_eV": -11.7, "lower_mark_eV": -12.2, "upper_mark_eV": -6.5}, "Sb 5p": {"electrons_per_atom": 3.2, "centre_eV": -5.58, "lower_mark_eV": -7.1, "upper_mark_eV": -2.2}}, "states_at_the_fermi_level_per_eV_per_atom": 0.42, "mean_states_per_eV_per_atom_in_ranges_from_the_fermi_level": {"−1.5 to 0 eV": 0.21, "−0.3 to 0 eV": 0.23, "0 to 0.3 eV": 0.75, "0 to 1.5 eV": 1.01}, "shares_at_the_fermi_level_percent": {"Ru 4d": 70, "Hf 5d": 23, "Sb 5p": 3, "the rest": 4}, "states_at_the_fermi_level_per_eV_per_atom_of_its_element": {"Hf 5d": 0.23, "Ru 4d": 0.59, "Sb 5s": 0.016, "Sb 5p": 0.17}}, "structure": {"cell": {"a": 4.551, "b": 6.442, "c": 13.696}, "sites": [["Hf", "2a", 0, 0, 0], ["Hf", "4i", 0, 0, 0.3351], ["Hf", "4j", 0.5, 0, 0.1677], ["Ru", "4h", 0, 0.2518, 0.5], ["Ru", "8l", 0, 0.2495, 0.1666], ["Sb", "2d", 0.5, 0, 0.5]], "relaxed_in": "r²SCAN", "starting_structure": "a guess, made by putting other elements into another crystal's structure, and relaxing or resizing it with learned potentials"}, "ground_state": {"method": "r²SCAN", "program": "our DFT code", "energy_above_hull_meV_per_atom": 25, "magnetic_order": "none"}, "notes_on_the_results": {"notes": ["Within 1.5 eV of the Fermi level the density of states, per eV and atom and averaged over about 0.1 eV, is highest (1.17) at +0.35 eV. Within 1.5 eV of the Fermi level it is lowest (0.060) at −0.55 eV."]}, "run_times": {"this_property": ["Our DFT code, r²SCAN single point with density of states (12 atoms, 8×8×8 k-mesh, 15×15×15 k-mesh for the density of states): 75 s on 16 vCPUs (AMD EPYC)."]}}